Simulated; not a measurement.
{"reaction": "MoH2Cp2 + AlCl3 → MoH2CpCl + AlCpCl2", "what": "Exchange of ligands in the gas: Cp on Mo changes places with Cl on the Al of AlCl3.", "abbreviations": {"Cp": "cyclopentadienyl, C5H5"}, "about": "One reaction of two uncharged molecules in the gas. The first is a precursor for atomic layer or chemical vapour deposition, a fragment of one or the product of its earlier exchanges, and the other a co-reactant, etchant, by-product or radical that it may meet. Such reactions run where doses overlap, and are only analogues of those on a surface. The reaction was listed by rule, so the same pair may react faster in another way, and its molecules may never have been made. Each is taken as a monomer, though some, such as BH3 and many of Al's, dimerise. Formulas show which atoms are joined, and no multiple bonds.", "method": {"program": "PySCF 2.15.1, in Gaussian basis sets with density fitting. Elements beyond Kr have scalar-relativistic core potentials, and lighter ones no relativity.", "search": "The learned potential OrbMol-v2 searched each molecule's shapes, conformers and spins. It sought the path from random guesses with the bonds half made, and by drawing the free molecules together, and followed each saddle down on both sides. Isomers of one complex are taken to interconvert freely.", "structures": "The lowest few forms of each molecule and the lowest path's saddles were relaxed in ωB97X-D3(BJ), in def2-TZVP with def2-SVP on C and H. So were that path's intermediates, and the reactants' complex and the deepest one where the potential binds them by over 34 kJ/mol, in one whole spin. That functional also gave the harmonic vibrations (by finite differences), the dipoles, the Mayer bond orders and the Hirshfeld charges, whose free atoms are spherical, spin-restricted Hartree–Fock ones.", "energies": "Single points on those structures in def2-TZVPD, with no counterpoise correction. ωB97M-V is the main method, and each molecule has the spin that is lowest in it. Open shells are unrestricted, and so is a singlet saddle, pair's complex or molecule with a partly filled d shell, where ωB97X-D3(BJ) finds that lower. Those states were tested for stability only in that functional, from which the others start. The d⁰ molecules of Cr, Ru and Os were tested too, unless a doubt says otherwise, but are taken as open shells only where all four functionals prefer that by 8 kJ/mol or more, since exact exchange favours it. Other singlet molecules are restricted and untested. r²SCAN has no exact exchange, and usually puts barriers too low. Spin–orbit coupling is left out, but for the levels of free O, OH and halogen atoms, which are from separate first-order PBE0 runs in our DFT code.", "thermal_terms": "Ideal gases at 1 bar, of rigid rotors with unscaled harmonic vibrations, each in one conformer. The entropy of modes under about 100 cm⁻¹ is damped by Grimme's formula. All the methods share these terms.", "rates": "Transition-state theory from the free reactants over each saddle, with Eckart's tunnelling. That is in series with their meeting, as hard spheres 5 Å across, and with the products' parting, by detailed balance with such a meeting (or for a single product, with its falling apart at kT/h). They're forward rates, in the limit of high pressure, with any complex in a steady state. An error of 10 kJ/mol changes one eightfold at 300 °C. The shared entropies' error can be tenfold too, and isn't in the spread."}, "known_errors": ["Against measurements on small molecules, ωB97M-V missed three of our five marks. Its reaction enthalpies are off by 7 kJ/mol on average (8%) in 27 cases with no transition metal, which passed, and by 20 (24%) in 14 with one, which missed. Its 16 rates of abstraction are off threefold on average, which passed. Its 12 other rates are off twentyfold, and their changes between like cases by 106%, which missed. The worst are its only two of transition metals: Ti(NMe2)4 with NH3 is ten million times too slow, for no known reason, and Fe(CO)4 with H2, which changes spin, 20,000 times too fast. Its 20 activation energies are off by 7 kJ/mol (42%), which missed. In that order CCSD(T), which lacks that Ti case, is off by 6%, 16%, elevenfold, eightfold and 21%. Four more cases have no calculated rate. Nearly all the rates are of silanes and germanes, and none is of Mo, W, Ru, Rh or Ir, nor of an exchange between centres, a silylation, an addition to an oxo or a transfer of O.", "In 47 random cases with a rate, most of them small, a separate search from other random starts gave one over ten times higher in 1 (2%), by 300,000 times, and over ten times lower in 2.", "DFT refines only the potential's lowest saddle for a stage, unless that fails. "], "molecules": {"MoH2Cp2": {"spin": "singlet", "reacting_bonds": ["Mo–C 2.22 Å, order 0.54; summed over that group's 5 donor atoms, 2.41"], "charges_e": ["Mo +0.35"], "dipole_D": 1.38, "symmetry_number": 2}, "AlCl3": {"spin": "singlet", "reacting_bonds": ["Al–Cl 2.07 Å, order 1.27"], "charges_e": ["Al +0.54"], "dipole_D": 0.0, "symmetry_number": 6}, "MoH2CpCl": {"spin": "singlet", "reacting_bonds": ["Mo–Cl 2.25 Å, order 0.99"], "charges_e": ["Mo +0.41"], "dipole_D": 3.73, "symmetry_number": 1}, "AlCpCl2": {"spin": "singlet", "reacting_bonds": ["Al–C 2.19 Å, order 0.47; summed over that group's 5 donor atoms, 2.18"], "charges_e": ["Al +0.46"], "dipole_D": 4.17, "symmetry_number": 1}}, "reaction_enthalpy_at_298_K_kJ_mol": {"ωB97M-V": 179.3, "PW6B95-D3(BJ)": 171.6, "PBE0-D3(BJ)": 173.4, "r²SCAN-D4": 167.2, "range": "12.1 kJ/mol, 7% of their mean size", "signs": "agree"}, "of_which_zero_point_kJ_mol": -4.2, "ωB97M-V_reaction_free_energy_at_1_bar_kJ_mol": {"100 °C": 161.5, "200 °C": 156.9, "300 °C": 152.4, "400 °C": 147.9}, "paths": [{"whole_spin": "singlet", "tries": 176, "path": "The lowest found. A lower one may exist.", "stages": [{"saddle_between": "the reactants' complex and an intermediate with both the old and the new bonds, by descents in DFT", "imaginary_mode_cm-1": "172i", "enthalpy_over_the_free_reactants_at_298_K_kJ_mol": {"ωB97M-V": 49.3, "PW6B95-D3(BJ)": 39.8, "PBE0-D3(BJ)": 33.7, "r²SCAN-D4": 33.1, "range": "16.2 kJ/mol, 42% of their mean size", "signs": "agree"}, "of_which_zero_point_kJ_mol": 3.3, "entropy_at_298_K_J_mol_K": -183.9, "parting": ["Mo–C 2.23 Å, order 0.74; summed over that group's 5 donor atoms, 2.48", "Al–Cl 2.17 Å, order 0.86"], "forming": ["Mo–Cl 2.98 Å, order 0.31", "Al–C 2.00 Å, order 0.79"], "charge_on_the_first_reactants_atoms_e": 0.38, "structure_Å": "Mo 0.00 0.00 0.00; C -1.19 -1.90 0.49; H -2.27 -1.91 0.61; C -0.23 -1.66 1.52; H -0.44 -1.49 2.58; C 1.08 -1.74 0.95; H 2.02 -1.65 1.48; C 0.91 -2.05 -0.45; H 1.70 -2.18 -1.18; C -0.48 -2.16 -0.71; H -0.92 -2.32 -1.69; C 1.73 0.80 -1.15; H 2.37 0.18 -1.77; C 1.98 1.04 0.24; H 2.77 0.62 0.86; C 1.01 1.98 0.68; H 0.91 2.36 1.70; C 0.16 2.27 -0.41; H -0.70 2.93 -0.33; C 0.79 1.83 -1.71; H 1.31 2.69 -2.19; H -1.54 0.53 0.40; H -0.32 0.50 1.53; Al -0.31 1.10 -3.21; Cl 0.79 -0.52 -4.10; Cl -0.90 2.61 -4.58; Cl -2.01 0.22 -2.19"}, {"saddle_between": "an intermediate with both the old and the new bonds and the products' complex, by descents in DFT", "imaginary_mode_cm-1": "44i", "enthalpy_over_the_free_reactants_at_298_K_kJ_mol": {"ωB97M-V": 95.6, "PW6B95-D3(BJ)": 92.5, "PBE0-D3(BJ)": 89.2, "r²SCAN-D4": 90.0, "range": "6.4 kJ/mol, 7% of their mean size", "signs": "agree"}, "of_which_zero_point_kJ_mol": -1.1, "entropy_at_298_K_J_mol_K": -165.0, "parting": ["Mo–C 3.83 Å, order 0.02; summed over that group's 5 donor atoms, 0.05", "Al–Cl 2.21 Å, order 0.75"], "forming": ["Mo–Cl 2.47 Å, order 0.56", "Al–C 1.99 Å, order 0.81; summed over that group's 5 donor atoms, 1.22"], "other_bonds_between_the_two": ["Mo–Cl 2.53 Å, order 0.50"], "charge_on_the_first_reactants_atoms_e": 0.06, "structure_Å": "Mo 0.00 0.00 0.00; C 1.20 1.76 0.67; H 1.38 1.98 1.72; C 0.16 2.29 -0.12; H -0.60 2.99 0.21; C 0.26 1.75 -1.44; H -0.39 1.99 -2.28; C 1.38 0.87 -1.47; H 1.73 0.31 -2.34; C 1.97 0.88 -0.16; H 2.85 0.31 0.14; C 2.31 -3.94 -1.13; H 2.19 -4.33 -2.15; C 2.86 -2.66 -0.79; H 3.23 -1.92 -1.51; C 2.83 -2.51 0.58; H 3.20 -1.66 1.16; C 2.18 -3.69 1.16; H 2.46 -4.07 2.15; C 1.94 -4.59 0.02; H 1.51 -5.59 0.11; H -1.27 0.86 0.62; H -1.06 0.10 -1.26; Al 0.31 -3.05 1.36; Cl 0.21 -1.04 2.29; Cl -0.97 -4.38 2.37; Cl -0.62 -2.33 -0.51"}], "lowest_complexes_found": [{"what": "the reactants' complex", "enthalpy_over_the_free_reactants_at_298_K_kJ_mol": {"ωB97M-V": -145.0, "PW6B95-D3(BJ)": -154.5, "PBE0-D3(BJ)": -149.1, "r²SCAN-D4": -134.4, "range": "20.1 kJ/mol, 14% of their mean size", "signs": "agree"}, "entropy_at_298_K_J_mol_K": -183.0, "parting": ["Mo–C 2.26 Å, order 0.54; summed over that group's 5 donor atoms, 2.61", "Al–Cl 2.16 Å, order 1.04"], "forming": ["Mo–Cl 3.87 Å, order 0.02", "Al–C 2.85 Å, order 0.05"], "other_bonds_between_the_two": ["Mo–Al 2.72 Å, order 0.45", "H–Al 1.95 Å, order 0.21"], "charge_on_the_first_reactants_atoms_e": 0.52}, {"what": "an intermediate with both the old and the new bonds", "enthalpy_over_the_free_reactants_at_298_K_kJ_mol": {"ωB97M-V": 34.7, "PW6B95-D3(BJ)": 31.3, "PBE0-D3(BJ)": 19.9, "r²SCAN-D4": 23.2, "range": "14.8 kJ/mol, 54% of their mean size", "signs": "agree"}, "entropy_at_298_K_J_mol_K": -174.5, "parting": ["Mo–C 2.24 Å, order 0.56; summed over that group's 5 donor atoms, 2.60", "Al–Cl 2.24 Å, order 0.67"], "forming": ["Mo–Cl 2.56 Å, order 0.58", "Al–C 1.95 Å, order 0.90; summed over that group's 5 donor atoms, 0.92"], "charge_on_the_first_reactants_atoms_e": 0.32}]}], "rates": {"°C": [100, 200, 300, 400], "log10_rate_constant_cm3_per_molecule_and_s": {"ωB97M-V": [-32.2, -26.9, -23.9, -22.4], "PW6B95-D3(BJ)": [-31.2, -26.1, -23.5, -22.1], "PBE0-D3(BJ)": [-31.4, -26.3, -23.3, -21.9], "r²SCAN-D4": [-30.5, -25.7, -23.3, -21.9], "range": [1.7, 1.2, 0.6, 0.5]}, "ωB97M-V_log10_chance_per_collision": [-22.6, -17.4, -14.4, -12.9], "ωB97M-V_limited_at_300_°C_by": "a saddle", "ωB97M-V_tunnelling_factor_at_the_highest_saddle": [1.0, 1.0, 1.0, 1.0]}, "doubts": ["Some of these results are doubtful; see the notes after them."], "notes_on_the_results": {"doubts": ["At 100 °C and 1 bar a complex's free energy in ωB97M-V is 76 kJ/mol under both the free reactants' and the products'. So once collisions have cooled it the pair can be held there, and the products may come far more slowly than this rate, which counts only free reactants."]}, "run_times": ["search over shapes, conformers and spins, with the learned potential OrbMol-v2, 4 runs (4 to 23 atoms): 13 to 127 s each on 4 vCPUs (AMD EPYC, Intel Xeon).", "ωB97X-D3(BJ) relaxations and vibrations, and single points in four functionals, in PySCF, 3 runs (13 to 23 atoms): 547 to 2,501 s each on 8 vCPUs (AMD EPYC).", "ωB97X-D3(BJ) relaxations and vibrations, and single points in four functionals, in PySCF (4 atoms): 68 s on 4 vCPUs (AMD EPYC).", "search for a reaction's path, with the learned potential OrbMol-v2, 2 runs (27 atoms): 1,393 to 1,800 s each on 16 vCPUs (AMD EPYC).", "ωB97X-D3(BJ) saddle search and vibrations, and single points in four functionals, in PySCF, 2 runs (27 atoms): 9,983 to 10,920 s each on 16 vCPUs (AMD EPYC, Intel Xeon).", "ωB97X-D3(BJ) relaxation of a complex, its vibrations, and single points in four functionals, in PySCF, 2 runs (27 atoms): 6,925 to 7,552 s each on 16 vCPUs (AMD EPYC)."]}